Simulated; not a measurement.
{"material": "P4/nmm BaHCl(001) on Cmcm DyCl₃(001)", "family": "junctions of semiconductors and insulators", "design": {"substrate": "DyCl3", "film": "BaHCl", "fit": 1}, "method": "One abrupt interface between two stoichiometric slabs in vacuum, at 0 K, with the film strained to the substrate. Indices are on the axes of each space group's standard setting. Each crystal was relaxed beforehand in r²SCAN+rVV10 in VASP. The learned potential PET-MAD ranked its faces and endings, and with D3 chose the arrangement, and but for magnetic metals and some other magnets set the film's thinning and inner displacements and each slab's far face, which DFT holds as they are. r²SCAN+rVV10 in our DFT code (PAW, 480 eV, dipole correction) relaxed up to 6 Å on each side of the interface, and the same atoms of each slab alone, for up to three pairs of endings. The values are those of the pair with the highest work of separation less the cost of its two cuts, which is the potential's less what the bare slabs gain in DFT. Band edges are those of the unstrained bulk crystals in HSE06, plus any spin–orbit shift from r²SCAN in VASP, lined up by the atoms' potentials in each slab's middle, and followed to the interface along any field there.", "check_against_measurements": {"summary": "The valence offsets were compared with published measurements on 103 pairs, whatever face was measured, and the conduction offsets on 40, many of them derived from measured gaps. They were 0.91 and 0.93 eV off (root mean square). Half of the valence offsets were within 0.38 eV, but 19 missed by over 1 eV, and the worst by 3.9 eV. Sorted afterwards, those with a face that is said to be made neutral by a partly filled plane, or with a warning of a field, did no better than predicting no change, and those with a gap of over 6 eV were about 1.2 eV off. The work and the dipole are unchecked. About a fifth of the library was added after this comparison: most of its magnets, ordered alloys and semimetals, every crystal of over 24 atoms, and those with Pr, Nd or a noble gas.", "properties": {"valence offset": {"bar": "missed, with a mean error in a change of 0.92 eV, against a bar of 0.35 and 1.76 for predicting no change", "least_change_taken_as_resolved": "0.95 eV"}, "conduction offset": {"bar": "missed, with a mean error in a change of 0.70 eV, against a bar of 0.35 and 1.42 for predicting no change", "least_change_taken_as_resolved": "0.95 eV"}}}, "known_limit": "Where our DFT code holds a lanthanide's 4f shell in the core, it uses pslibrary's PAW files with an added f projector. That projector was set by agreement with VASP, so a repeat in VASP isn't wholly independent.", "warnings": ["The 4f electrons of Dy are held in the core, as for a trivalent atom, by pslibrary's PAW files with an added f projector that was set by agreement with VASP.", "Nothing tests how far the two crystals would react in time, or whether this interface could be grown. Other faces, endings or oxygen contents can give very different values."], "substrate": {"formula": "DyCl3", "space_group": "Cmcm", "lattice_lengths_A": [3.777, 11.799, 8.463], "face": "(001)", "cells_in_the_ending": 1, "outer_planes_before_relaxing": "Cl, DyCl at 1.6 Å", "on_the_relaxed_bare_face": "each element's outermost atom lies at a depth of 0.0 Å for Cl and 1.7 Å for Dy", "hse06_gap_eV": 4.78, "r2scan_rvv10_gap_without_spin_orbit_coupling_eV": 3.98, "spin_orbit_coupling_included": true, "bare_ionisation_energy_eV": 8.62, "bare_electron_affinity_eV": 3.83}, "film": {"formula": "BaHCl", "space_group": "P4/nmm", "lattice_lengths_A": [4.369, 4.369, 7.188], "face": "(001)", "cells_in_the_ending": 1, "outer_planes_before_relaxing": "Cl, Ba at 1.0 Å, H₂ at 2.5 Å", "on_the_relaxed_bare_face": "each element's outermost atom lies at a depth of 0.0 Å for Cl, 1.1 Å for Ba and 2.6 Å for H", "note": "The lattice lengths are the unstrained crystal's, and the bare levels the strained film's.", "hse06_gap_eV": 4.43, "r2scan_rvv10_gap_without_spin_orbit_coupling_eV": 3.65, "spin_orbit_coupling_included": true, "bare_ionisation_energy_eV": 6.55, "bare_electron_affinity_eV": 2.12}, "fit": "6 cells of BaHCl(001) on 5 of DyCl₃(001), with [110] along [1-10], in 111.4 Å² and 208 atoms; the film is strained by +0.6% and −3.4% in the plane and +1.7% along its normal", "values": {"valence_offset_eV": 2.34, "conduction_offset_eV": 1.99, "work_of_separation_J_per_m2": 0.15, "shortest_distance_across_A": 3.18, "interface_dipole_eV": 0.28, "alignment": "staggered (type II), with the lower conduction edge in DyCl₃ and the higher valence edge in BaHCl"}, "standard_errors": {}, "definitions": {"valence_offset_eV": "The film's valence edge less the substrate's.", "conduction_offset_eV": "The film's conduction edge less the substrate's.", "work_of_separation_J_per_m2": "The energy to part the interface into two relaxed slabs, with the film still strained.", "shortest_distance_across_A": "The shortest distance between an atom of the substrate and one of the film.", "interface_dipole_eV": "How far joining raises the film's levels against the substrate's, from where a common vacuum level puts them."}, "search": ["the learned potential PET-MAD, with D3's dispersion, relaxed 32 placings, and has a work of separation of 0.26 J/m² for this one", "DyCl₃ ends, before relaxing and in one cell of its face, in Cl, DyCl at 1.6 Å", "BaHCl ends, before relaxing and in one cell of its face, in Cl, Ba at 1.0 Å, H₂ at 2.5 Å", "the potential has no spin, and was given Y in place of Dy"], "other_endings": [], "bonding": "shortest distance across 3.18 Å (Cl–Cl, the film's atom first); contacts within 1.17 times their covalent radii and 0.7 Å of both atoms' shortest: none", "structure": {"cell_A": [[-1.888, 5.899, 0.0], [-16.996, -5.899, 0.0], [0.0, 0.0, 56.0]], "symbols": "Cl Dy Cl Cl Cl Dy Cl Cl Cl Dy Cl Cl Cl Dy Cl Cl Cl Dy Cl Cl Cl Dy Cl Cl Cl Dy Cl Cl Cl Dy Cl Cl Cl Dy Cl Cl Cl Dy Cl Cl Cl Dy Cl Cl Cl Dy Cl Cl Cl Dy Cl Cl Cl Dy Cl Cl Cl Dy Cl Cl Cl Dy Cl Cl Cl Dy Cl Cl Cl Dy Cl Cl Cl Dy Cl Cl Cl Dy Cl Cl Cl Dy Cl Cl Cl Dy Cl Cl Cl Dy Cl Cl Cl Dy Cl Cl Cl Dy Cl Cl Cl Ba H H Ba Cl Cl Ba H H Ba Cl Cl Ba H H Ba Cl Cl Ba H H Ba Cl Cl Ba H H Ba Cl Cl Ba H H Ba Cl Cl Ba H H Ba Cl Cl Ba H H Ba Cl Cl Ba H H Ba Cl Cl Ba H H Ba Cl Cl Ba H H Ba Cl Cl Ba H H Ba Cl Cl Ba H H Ba Cl Cl Ba H H Ba Cl Cl Ba H H Ba Cl Cl Ba H H Ba Cl Cl Ba H H Ba Cl Cl Ba H H Ba Cl", "substrate_atoms": 100, "positions_from_the_learned_potential_A": [[-11.33, -2.03, 6.74], [-9.45, -2.99, 8.42], [-13.22, 1.0, 8.28], [-11.33, -1.72, 9.96], [-11.33, 1.74, 11.07], [-11.33, -2.87, 12.64], [-9.44, -1.01, 12.64], [-11.33, 1.74, 14.19], [-11.33, -1.74, 15.32], [-9.44, -3.03, 16.87], [-13.22, 1.01, 16.87], [-11.33, -1.74, 18.43], [-11.33, 1.74, 19.55], [-11.33, -2.87, 21.1], [-9.44, -1.01, 21.1], [-11.33, 1.78, 22.73], [-11.33, -1.63, 23.84], [-9.46, -2.89, 25.35], [-13.22, 1.11, 25.53], [-11.44, -1.95, 27.06], [-7.56, -2.03, 6.74], [-7.56, 2.91, 8.42], [-9.44, 1.0, 8.28], [-7.56, -1.72, 9.96], [-7.55, 1.74, 11.07], [-9.44, 3.03, 12.64], [-5.67, -1.01, 12.64], [-7.55, 1.74, 14.19], [-7.55, -1.74, 15.32], [-7.55, 2.87, 16.87], [-9.44, 1.01, 16.87], [-7.55, -1.74, 18.43], [-7.55, 1.74, 19.55], [-9.44, 3.03, 21.1], [-5.67, -1.01, 21.1], [-7.57, 1.76, 22.73], [-7.54, -1.7, 23.84], [-7.54, 2.9, 25.37], [-9.49, 1.08, 25.65], [-7.5, -1.86, 27.03], [-5.67, 3.87, 6.74], [-3.78, 2.91, 8.42], [-5.67, 1.0, 8.28], [-5.67, 4.18, 9.96], [-3.78, 1.74, 11.07], [-5.67, 3.03, 12.64], [-3.78, 4.89, 12.64], [-3.78, 1.74, 14.19], [-5.67, 4.16, 15.32], [-3.78, 2.87, 16.87], [-5.67, 1.01, 16.87], [-5.67, 4.16, 18.43], [-3.78, 1.74, 19.55], [-5.67, 3.03, 21.1], [-3.78, 4.89, 21.1], [-3.78, 1.72, 22.7], [-5.67, 4.19, 23.86], [-3.75, 2.86, 25.27], [-5.67, 0.98, 25.5], [-5.55, 3.79, 27.07], [-1.89, 3.87, 6.74], [-17.0, -2.99, 8.42], [-1.89, 1.0, 8.28], [-1.89, 4.18, 9.96], [-16.99, -4.16, 11.07], [-1.89, 3.03, 12.64], [-17.0, -1.01, 12.64], [-17.0, -4.16, 14.19], [-1.89, 4.16, 15.32], [-17.0, -3.03, 16.87], [-1.89, 1.01, 16.87], [-1.89, 4.16, 18.43], [-17.0, -4.16, 19.55], [-1.89, 3.03, 21.1], [-17.0, -1.01, 21.1], [-16.98, -4.16, 22.71], [-1.9, 4.18, 23.73], [-17.0, -2.93, 25.26], [-1.84, 1.02, 25.58], [-1.88, 3.99, 26.86], [-15.11, -2.03, 6.74], [-13.22, -2.99, 8.42], [-15.11, -4.9, 8.28], [-15.11, -1.72, 9.96], [-13.22, -4.16, 11.07], [-15.11, -2.87, 12.64], [-13.22, -1.01, 12.64], [-13.22, -4.16, 14.19], [-15.11, -1.74, 15.32], [-13.22, -3.03, 16.87], [-15.11, -4.89, 16.87], [-15.11, -1.74, 18.43], [-13.22, -4.16, 19.55], [-15.11, -2.87, 21.1], [-13.22, -1.01, 21.1], [-13.21, -4.13, 22.72], [-15.11, -1.66, 23.76], [-13.24, -2.9, 25.3], [-15.1, -4.79, 25.56], [-15.17, -1.8, 26.94], [-16.18, -0.93, 49.26], [-13.35, 0.05, 48.17], [-14.29, -1.92, 46.65], [-15.24, 1.04, 46.64], [-16.18, -0.93, 45.12], [-13.35, 0.05, 44.09], [-16.18, -0.93, 41.9], [-13.35, 0.05, 40.87], [-14.29, -1.91, 39.35], [-15.24, 1.04, 39.34], [-16.18, -0.93, 37.82], [-13.35, 0.05, 36.78], [-16.18, -0.93, 34.59], [-13.35, 0.05, 33.52], [-14.27, -1.92, 32.02], [-15.22, 1.03, 32.01], [-16.13, -0.95, 30.47], [-13.32, 0.12, 29.5], [-4.85, 3.01, 49.26], [-2.02, 3.99, 48.17], [-2.96, 2.02, 46.65], [-3.91, 4.97, 46.64], [-4.85, 3.0, 45.12], [-2.02, 3.99, 44.09], [-4.85, 3.0, 41.9], [-2.02, 3.99, 40.87], [-2.96, 2.02, 39.35], [-3.91, 4.97, 39.34], [-4.85, 3.0, 37.82], [-2.02, 3.99, 36.78], [-4.85, 3.0, 34.59], [-2.02, 3.99, 33.47], [-3.02, 2.01, 32.09], [-3.98, 4.99, 32.08], [-4.91, 3.04, 30.46], [-2.03, 4.0, 30.02], [-1.07, 1.04, 49.26], [-15.24, -3.88, 48.17], [-18.07, 0.05, 46.65], [-17.13, -2.9, 46.64], [-1.07, 1.04, 45.12], [-15.24, -3.88, 44.09], [-1.07, 1.04, 41.9], [-15.24, -3.88, 40.87], [-18.07, 0.05, 39.35], [-17.13, -2.9, 39.34], [-1.07, 1.04, 37.82], [-15.24, -3.88, 36.78], [-1.07, 1.04, 34.59], [-15.21, -3.89, 33.53], [-18.03, 0.07, 32.09], [-17.07, -2.91, 32.08], [-1.09, 1.05, 30.6], [-15.26, -4.0, 29.57], [-10.51, 1.04, 49.26], [-7.68, 2.02, 48.17], [-8.63, 0.05, 46.65], [-9.58, 3.0, 46.64], [-10.52, 1.04, 45.12], [-7.68, 2.02, 44.09], [-10.51, 1.04, 41.9], [-7.68, 2.02, 40.87], [-8.63, 0.05, 39.35], [-9.57, 3.0, 39.34], [-10.52, 1.04, 37.82], [-7.68, 2.02, 36.78], [-10.51, 1.04, 34.59], [-7.67, 2.02, 33.53], [-8.59, 0.07, 32.04], [-9.52, 2.98, 32.03], [-10.5, 1.03, 30.51], [-7.69, 1.93, 29.42], [-6.74, -0.93, 49.26], [-3.9, 0.05, 48.17], [-6.74, 3.98, 46.65], [-5.8, 1.04, 46.64], [-6.74, -0.93, 45.12], [-3.9, 0.05, 44.09], [-6.74, -0.93, 41.9], [-3.91, 0.05, 40.87], [-6.74, 3.99, 39.35], [-5.79, 1.04, 39.34], [-6.74, -0.93, 37.82], [-3.9, 0.05, 36.78], [-6.74, -0.93, 34.59], [-3.94, 0.07, 33.53], [-6.77, 3.99, 32.02], [-5.82, 1.04, 32.01], [-6.71, -0.93, 30.42], [-3.9, 0.2, 29.54], [-12.4, -2.89, 49.26], [-9.57, -1.91, 48.17], [-12.4, 2.02, 46.65], [-11.46, -0.93, 46.64], [-12.41, -2.89, 45.12], [-9.57, -1.91, 44.09], [-12.4, -2.9, 41.9], [-9.57, -1.91, 40.87], [-12.4, 2.02, 39.35], [-11.46, -0.93, 39.34], [-12.4, -2.9, 37.82], [-9.57, -1.91, 36.78], [-12.4, -2.9, 34.59], [-9.56, -1.92, 33.46], [-12.42, 2.01, 32.05], [-11.48, -0.92, 32.03], [-12.41, -2.89, 30.44], [-9.55, -1.92, 29.83]], "relaxed_positions_A": [[-11.33, -2.03, 6.74], [-9.45, -2.99, 8.42], [-13.22, 1.0, 8.28], [-11.33, -1.72, 9.96], [-11.33, 1.74, 11.07], [-11.33, -2.87, 12.64], [-9.44, -1.01, 12.64], [-11.33, 1.74, 14.19], [-11.33, -1.74, 15.32], [-9.44, -3.03, 16.87], [-13.22, 1.01, 16.87], [-11.33, -1.74, 18.43], [-11.33, 1.74, 19.55], [-11.33, -2.87, 21.1], [-9.44, -1.01, 21.1], [-11.34, 1.76, 22.69], [-11.33, -1.68, 23.75], [-9.46, -2.92, 25.32], [-13.22, 1.07, 25.46], [-11.42, -1.96, 26.96], [-7.56, -2.03, 6.74], [-7.56, 2.91, 8.42], [-9.44, 1.0, 8.28], [-7.56, -1.72, 9.96], [-7.55, 1.74, 11.07], [-9.44, 3.03, 12.64], [-5.67, -1.01, 12.64], [-7.55, 1.74, 14.19], [-7.55, -1.74, 15.32], [-7.55, 2.87, 16.87], [-9.44, 1.01, 16.87], [-7.55, -1.74, 18.43], [-7.55, 1.74, 19.55], [-9.44, 3.03, 21.1], [-5.67, -1.01, 21.1], [-7.56, 1.74, 22.68], [-7.53, -1.73, 23.77], [-7.54, 2.89, 25.37], [-9.49, 1.05, 25.54], [-7.53, -1.88, 26.94], [-5.67, 3.87, 6.74], [-3.78, 2.91, 8.42], [-5.67, 1.0, 8.28], [-5.67, 4.18, 9.96], [-3.78, 1.74, 11.07], [-5.67, 3.03, 12.64], [-3.78, 4.89, 12.64], [-3.78, 1.74, 14.19], [-5.67, 4.16, 15.32], [-3.78, 2.87, 16.87], [-5.67, 1.01, 16.87], [-5.67, 4.16, 18.43], [-3.78, 1.74, 19.55], [-5.67, 3.03, 21.1], [-3.78, 4.89, 21.1], [-3.78, 1.71, 22.66], [-5.67, 4.15, 23.78], [-3.76, 2.86, 25.25], [-5.67, 0.96, 25.45], [-5.56, 3.82, 26.97], [-1.89, 3.87, 6.74], [-17.0, -2.99, 8.42], [-1.89, 1.0, 8.28], [-1.89, 4.18, 9.96], [-16.99, -4.16, 11.07], [-1.89, 3.03, 12.64], [-17.0, -1.01, 12.64], [-17.0, -4.16, 14.19], [-1.89, 4.16, 15.32], [-17.0, -3.03, 16.87], [-1.89, 1.01, 16.87], [-1.89, 4.16, 18.43], [-17.0, -4.16, 19.55], [-1.89, 3.03, 21.1], [-17.0, -1.01, 21.1], [-16.98, -4.18, 22.66], [-1.9, 4.16, 23.68], [-16.99, -2.96, 25.24], [-1.85, 0.99, 25.45], [-1.88, 3.95, 26.8], [-15.11, -2.03, 6.74], [-13.22, -2.99, 8.42], [-15.11, -4.9, 8.28], [-15.11, -1.72, 9.96], [-13.22, -4.16, 11.07], [-15.11, -2.87, 12.64], [-13.22, -1.01, 12.64], [-13.22, -4.16, 14.19], [-15.11, -1.74, 15.32], [-13.22, -3.03, 16.87], [-15.11, -4.89, 16.87], [-15.11, -1.74, 18.43], [-13.22, -4.16, 19.55], [-15.11, -2.87, 21.1], [-13.22, -1.01, 21.1], [-13.21, -4.15, 22.68], [-15.11, -1.7, 23.7], [-13.24, -2.94, 25.28], [-15.1, -4.84, 25.48], [-15.15, -1.85, 26.85], [-16.18, -0.92, 49.36], [-13.34, 0.06, 48.27], [-14.29, -1.91, 46.76], [-15.24, 1.04, 46.74], [-16.18, -0.93, 45.22], [-13.34, 0.05, 44.2], [-16.18, -0.93, 42.0], [-13.35, 0.05, 40.97], [-14.29, -1.91, 39.45], [-15.23, 1.04, 39.44], [-16.18, -0.93, 37.92], [-13.34, 0.05, 36.89], [-16.18, -0.93, 34.69], [-13.34, 0.05, 33.68], [-14.27, -1.92, 32.15], [-15.21, 1.04, 32.13], [-16.14, -0.94, 30.64], [-13.32, 0.09, 29.53], [-4.85, 3.01, 49.36], [-2.01, 3.99, 48.27], [-2.96, 2.02, 46.76], [-3.91, 4.97, 46.74], [-4.85, 3.01, 45.22], [-2.01, 3.99, 44.2], [-4.85, 3.0, 42.0], [-2.02, 3.99, 40.97], [-2.96, 2.02, 39.45], [-3.9, 4.97, 39.44], [-4.85, 3.0, 37.92], [-2.01, 3.99, 36.89], [-4.85, 3.0, 34.69], [-2.02, 3.99, 33.63], [-3.02, 2.01, 32.2], [-3.97, 4.98, 32.18], [-4.89, 3.02, 30.62], [-2.03, 3.99, 29.98], [-1.07, 1.04, 49.36], [-15.23, -3.88, 48.27], [-18.07, 0.05, 46.76], [-17.13, -2.89, 46.74], [-1.07, 1.04, 45.22], [-15.23, -3.88, 44.2], [-1.07, 1.04, 42.0], [-15.23, -3.88, 40.97], [-18.07, 0.05, 39.45], [-17.12, -2.89, 39.44], [-1.07, 1.04, 37.92], [-15.23, -3.88, 36.89], [-1.07, 1.04, 34.69], [-15.21, -3.88, 33.69], [-18.02, 0.07, 32.2], [-17.07, -2.9, 32.19], [-1.08, 1.04, 30.74], [-15.25, -3.97, 29.59], [-10.51, 1.04, 49.36], [-7.68, 2.02, 48.27], [-8.62, 0.05, 46.76], [-9.57, 3.01, 46.74], [-10.51, 1.04, 45.22], [-7.68, 2.02, 44.2], [-10.51, 1.04, 42.0], [-7.68, 2.02, 40.97], [-8.62, 0.05, 39.45], [-9.57, 3.01, 39.44], [-10.51, 1.04, 37.92], [-7.68, 2.02, 36.89], [-10.51, 1.04, 34.69], [-7.68, 2.02, 33.68], [-8.58, 0.07, 32.14], [-9.52, 2.99, 32.12], [-10.5, 1.03, 30.64], [-7.69, 1.96, 29.38], [-6.73, -0.92, 49.36], [-3.9, 0.06, 48.27], [-6.74, 3.98, 46.76], [-5.8, 1.04, 46.74], [-6.74, -0.93, 45.22], [-3.9, 0.05, 44.2], [-6.74, -0.93, 42.0], [-3.9, 0.05, 40.97], [-6.74, 3.99, 39.45], [-5.79, 1.04, 39.44], [-6.74, -0.93, 37.92], [-3.9, 0.05, 36.89], [-6.74, -0.93, 34.69], [-3.93, 0.06, 33.68], [-6.77, 3.99, 32.12], [-5.83, 1.04, 32.11], [-6.72, -0.93, 30.56], [-3.89, 0.17, 29.57], [-12.4, -2.89, 49.36], [-9.57, -1.91, 48.27], [-12.4, 2.02, 46.76], [-11.46, -0.93, 46.74], [-12.4, -2.89, 45.22], [-9.57, -1.91, 44.2], [-12.4, -2.9, 42.0], [-9.57, -1.91, 40.97], [-12.4, 2.02, 39.45], [-11.46, -0.93, 39.44], [-12.4, -2.9, 37.92], [-9.57, -1.91, 36.89], [-12.4, -2.9, 34.69], [-9.56, -1.92, 33.63], [-12.41, 2.0, 32.15], [-11.47, -0.93, 32.14], [-12.41, -2.9, 30.61], [-9.55, -1.93, 29.77]], "largest_force_eV_per_A": 0.016}, "run_times": ["structure search with the learned potential PET-MAD and D3 (208 atoms): 184 s on 16 vCPUs (AMD EPYC).", "r²SCAN+rVV10 potentials and edges of a bulk crystal in our DFT code, 2 runs (6 to 8 atoms): 5 to 7 s each on 16 vCPUs (AMD EPYC).", "HSE06 band edges of a bulk crystal in our DFT code (8 atoms): 21 s on 16 vCPUs (AMD EPYC).", "HSE06 band edges of a bulk crystal in our DFT code (6 atoms): 6 s on 16 vCPUs (AMD EPYC).", "r²SCAN+rVV10 relaxation of a slab in our DFT code, 3 runs (100 to 208 atoms): 156 to 3,213 s each on 16 vCPUs (AMD EPYC).", "r²SCAN+rVV10 single point of a slab in our DFT code, 3 runs (100 to 208 atoms): 73 to 356 s each on 16 vCPUs (AMD EPYC, Intel Xeon)."]}